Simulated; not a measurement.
{"subject": "Diffusion of the Sc interstitial along the Σ3 (112)[1-10] symmetric tilt boundary of Al3Sc (L12)", "series": ["Interstitials diffusing along the Σ3 (112)[1-10] symmetric tilt boundary of Al3Sc (L12), in which the moving element changes", "Diffusion of the Sc interstitial along grain boundaries of Al3Sc (L12), in which the boundary changes"], "method": "Plane-wave PAW r²SCAN, at a cutoff of 330 eV, with no spin–orbit coupling, zero-point energy, tunnelling or entropy. The periodic cell has 240 sites and one defect, 13.6 Å from its images. Its size is fixed, as are the atoms at its second boundary, 12.8 Å away. The perfect crystal's cell has 108 sites, and meshes that are about as dense. A learned potential proposed the defect's forms and the hops between them, some of several atoms at once, within about 4.5 Å of the boundary. An optimiser of ours then relaxed on r²SCAN's forces the forms that might be lowest, and the forms and saddles of the lowest routes, aiming at 0.03 eV/Å, on 2 k-points and with a Gaussian smearing of 0.25 eV. Those runs had no spin. Hops in which atoms pass from site to site in a ring round the cell, or that take an antisite about half its width from the rest of the defect, were left out. Each relaxed hop was traced from end to end, in steps that move no atom by more than about 1 Å, so a short one may have no points but its ends and its top. No frequencies were calculated. Each energy is a single point on 15 k-points, with a search for lower electronic states, extrapolated from a smearing of 0.15 eV. There the program solves a few k-points and interpolates to the rest, and the search's trials take a coarser mesh. The other methods are such single points on r²SCAN's deciding structures, on 15 k-points, scaled to their own volume of Al3Sc: PBEsol (300 eV, lengths × 0.9961) and RPBE (300 eV, lengths × 1.0128). Lengths, charges and moments are r²SCAN's. A route is a chain of hops that carries the defect on without end, at least partly along the named direction, and its migration barrier is its highest point over that defect's lowest form. Forms with Sc on the other element's site, beside an extra atom of that, were sought too, and a barrier counts from one if it's lowest. Hops to them weren't sought systematically, though any that turned up count, and that atom wasn't followed away. The clean boundary has the crystal's composition, and a strongly bound defect may mean that a real one doesn't. Each migration barrier counts from the lowest state in its own cell, so where the boundary binds the mover it can have a higher one than the crystal and still carry more.", "known_errors": "In random cases without a gap, a second search, twice as hard and on another potential, changed the easiest direction's value by 0.03 eV on average (2% of the mean value), and by over 0.1 eV in 4 of 32, and the other direction's by 0.02 eV on average (1% of the mean value), and by over 0.1 eV in 3 of 32. In tests, mostly of metals' grain boundaries, a new search in a cell of about twice the area changed the easiest direction's value by 0.15 eV on average (8% of the mean value), and by over 0.1 eV in 7 of 12, and the other direction's by 0.13 eV on average (6% of the mean value), and by over 0.1 eV in 3 of 11. One ordered boundary or interface at 0 K isn't a real one, which is more disordered and has many routes.", "lab_check": "Too few measurements could be compared to pass or fail our migration barriers in conducting compounds. The mean error of r²SCAN was 1.56 eV for 3 loosely measured activation energies of guests in films of TiN (205% of their size, with all of ours too high). Such measurements disagree widely, and a film may have open gaps between its grains.", "clean_boundary": {"method": "r²SCAN", "crystal": "L12", "sigma": 3, "disorientation_deg": 60.0, "energy_J_m2": 0.94, "excess_volume_A": 0.29, "roomiest_hole_radius_A": 2.17, "roomiest_hole_radius_in_the_bulk_A": 2.04, "repeat_in_coincidence_cells": 2, "found_by": "A search of 9,263 trials on interatomic potentials, ranked by the learned PET-MAD, varied the grains' slide, the boundary's number of atoms and its repeat, at the crystal's composition. r²SCAN relaxed the lowest candidates, and this is the lowest of those that ended soundly, or the simplest that ties with it. Another form lies within 3% of its energy.", "parted_faces": "That work of separation is to the faces that its cut leaves. "}, "doubts": ["Some of these results are doubtful; see the notes after them."], "in_the_perfect_crystal": [{"defect": "the Sc interstitial", "searched": {"PET-MAD": {"starts": 156, "forms": 12, "paths": 297}, "r²SCAN": {"forms": 9, "paths": 2, "further_tops_looked_at": 6}}, "forms": [{"form": "A", "antisites": ["Sc on Al"], "atoms_between_sites": ["Al", "Al"], "Sc_atom_farthest_off_a_site": {"neighbours_A": {"Al": [2.83, 2.94, 2.94, 2.95, 2.95, 2.96, 2.96, 2.96, 2.97], "Sc": [3.01, 3.01, 3.02, 3.02]}, "next_atom_beyond_those_A": 4.12, "Voronoi_volume_A3": 17.9, "from_the_nearest_Sc_site_A": 2.89}, "host_atoms_well_off_their_sites": 2, "over_the_lowest_form_eV": {"r²SCAN": 0.0}}, {"form": "B", "antisites": ["Sc on Al"], "atoms_between_sites": ["Al"], "Sc_atom_farthest_off_a_site": {"neighbours_A": {"Al": [2.92, 2.92, 2.92, 2.92, 2.92, 2.92, 2.92, 2.92], "Sc": [3.0, 3.01, 3.01, 3.01]}, "next_atom_beyond_those_A": 3.55, "Voronoi_volume_A3": 18.0, "from_the_nearest_Sc_site_A": 2.89}, "host_atoms_well_off_their_sites": 2, "over_the_lowest_form_eV": {"r²SCAN": 0.12}}, {"form": "C", "atoms_between_sites": ["Sc"], "Sc_atom_farthest_off_a_site": {"neighbours_A": {"Al": [2.58, 2.58, 2.58, 2.58, 2.59, 2.59]}, "next_atom_beyond_those_A": 3.45, "Voronoi_volume_A3": 16.3, "from_the_nearest_Sc_site_A": 3.54}, "host_atoms_well_off_their_sites": 1, "over_the_lowest_form_eV": {"r²SCAN": 0.26}}, {"form": "D", "antisites": ["Sc on Al"], "atoms_between_sites": ["Al", "Al"], "Sc_atom_farthest_off_a_site": {"neighbours_A": {"Al": [2.89, 2.89, 2.9, 2.9, 2.9, 2.9, 2.92, 2.93], "Sc": [2.97, 2.97, 2.98, 2.98]}, "next_atom_beyond_those_A": 3.98, "Voronoi_volume_A3": 17.7, "from_the_nearest_Sc_site_A": 2.89}, "host_atoms_well_off_their_sites": 1, "over_the_lowest_form_eV": {"r²SCAN": 0.41}}, {"form": "E", "antisites": ["Sc on Al"], "atoms_between_sites": ["Al", "Al"], "Sc_atom_farthest_off_a_site": {"neighbours_A": {"Al": [2.87, 2.87, 2.88, 2.88, 2.91, 2.91, 2.91, 2.91], "Sc": [2.97, 2.97, 3.0, 3.09]}, "next_atom_beyond_those_A": 4.05, "Voronoi_volume_A3": 17.7, "from_the_nearest_Sc_site_A": 2.87}, "host_atoms_well_off_their_sites": 1, "over_the_lowest_form_eV": {"r²SCAN": 0.45}}, {"form": "F", "antisites": ["Sc on Al"], "atoms_between_sites": ["Al", "Al"], "Sc_atom_farthest_off_a_site": {"neighbours_A": {"Al": [2.83, 2.83, 2.88, 2.88, 2.91, 2.91, 2.91, 2.91], "Sc": [2.94, 2.94, 3.01, 3.02]}, "next_atom_beyond_those_A": 3.96, "Voronoi_volume_A3": 17.5, "from_the_nearest_Sc_site_A": 2.85}, "host_atoms_well_off_their_sites": 1, "over_the_lowest_form_eV": {"r²SCAN": 0.46}}, {"form": "G", "antisites": ["Sc on Al"], "atoms_between_sites": ["Al", "Al"], "Sc_atom_farthest_off_a_site": {"neighbours_A": {"Al": [2.8, 2.86, 2.87, 2.88, 2.89, 2.91, 2.92, 2.96], "Sc": [2.95, 2.96, 3.0, 3.07]}, "next_atom_beyond_those_A": 4.02, "Voronoi_volume_A3": 17.6, "from_the_nearest_Sc_site_A": 2.86}, "host_atoms_well_off_their_sites": 2, "over_the_lowest_form_eV": {"r²SCAN": 0.47}}, {"form": "H", "antisites": ["Sc on Al"], "atoms_between_sites": ["Al", "Al"], "Sc_atom_farthest_off_a_site": {"neighbours_A": {"Al": [2.87, 2.87, 2.9, 2.9, 2.91, 2.91, 2.91, 2.91], "Sc": [2.97, 2.97, 2.97, 2.98]}, "next_atom_beyond_those_A": 4.04, "Voronoi_volume_A3": 17.6, "from_the_nearest_Sc_site_A": 2.88}, "host_atoms_well_off_their_sites": 2, "over_the_lowest_form_eV": {"r²SCAN": 0.49}}], "main_hops": [{"hop": 1, "between_forms": ["A", "F"], "atoms_that_move_A": [["Al", 1.93], ["Al", 1.92], ["Al", 1.17], ["Al", 1.14]], "Al_at_the_top": {"neighbours_A": {"Al": [2.41, 2.45, 2.49, 2.49, 2.8], "Sc": [2.63, 2.93, 2.93]}, "next_atom_beyond_those_A": 3.27, "Voronoi_volume_A3": 14.9}, "top_over_its_two_ends_eV": {"r²SCAN": [0.66, 0.2]}, "top_over_the_lowest_form_eV": {"r²SCAN": 0.66}}, {"hop": 2, "between_forms": ["A", "C"], "atoms_that_move_A": [["Al", 2.39], ["Sc", 2.14], ["Al", 1.23]], "Al_at_the_top": {"neighbours_A": {"Al": [2.5, 2.5, 2.51, 2.51, 2.57], "Sc": [2.76]}, "next_atom_beyond_those_A": 3.42, "Voronoi_volume_A3": 16.1}, "top_over_its_two_ends_eV": {"r²SCAN": [0.8, 0.54]}, "top_over_the_lowest_form_eV": {"r²SCAN": 0.8}}], "lowest_route_in_any_direction": {"hops_in_a_repeat": 4, "repeat_A": 4.09, "highest_hop": 2, "migration_barrier_eV": {"r²SCAN": 0.8, "PBEsol": 0.82, "RPBE": 0.79}}}], "at_the_boundary": [{"defect": "the Sc interstitial", "searched": {"PET-MAD": {"starts": 310, "forms": 59, "paths": 1181}, "r²SCAN": {"forms": 25, "paths": 22, "further_tops_looked_at": 11}}, "forms": [{"form": "A", "atoms_between_sites": ["Al", "Al", "Sc"], "Sc_atom_farthest_off_a_site": {"height_A": 0.08, "neighbours_A": {"Al": [2.87, 2.88, 2.88, 2.88, 2.95, 2.95, 3.14, 3.19, 3.19, 3.63, 3.64], "Sc": [3.0, 3.0, 3.62]}, "next_atom_beyond_those_A": 4.17, "Voronoi_volume_A3": 19.6, "from_the_nearest_Sc_site_A": 2.93}, "host_atoms_well_off_their_sites": 2, "over_the_lowest_form_eV": {"r²SCAN": 0.0}}, {"form": "B", "atoms_between_sites": ["Al", "Sc"], "Sc_atom_farthest_off_a_site": {"height_A": 0.5, "neighbours_A": {"Al": [2.55, 2.69, 2.69, 2.81, 2.84, 2.84, 2.86, 2.87], "Sc": [3.14, 3.14]}, "next_atom_beyond_those_A": 3.75, "Voronoi_volume_A3": 17.3, "from_the_nearest_Sc_site_A": 3.14}, "host_atoms_well_off_their_sites": 1, "over_the_lowest_form_eV": {"r²SCAN": 0.41}}, {"form": "C", "atoms_between_sites": ["Al", "Al", "Al", "Sc"], "Sc_atom_farthest_off_a_site": {"height_A": 0.0, "neighbours_A": {"Al": [2.86, 2.87, 2.93, 2.93, 2.98, 2.98, 2.98, 3.16, 3.22, 3.22], "Sc": [3.1, 3.1]}, "next_atom_beyond_those_A": 3.71, "Voronoi_volume_A3": 20.2, "from_the_nearest_Sc_site_A": 2.95}, "host_atoms_well_off_their_sites": 2, "over_the_lowest_form_eV": {"r²SCAN": 0.77}}, {"form": "D", "antisites": ["Sc on Al"], "atoms_between_sites": ["Al", "Al"], "Sc_atom_farthest_off_a_site": {"height_A": 0.69, "neighbours_A": {"Al": [2.78, 2.79, 2.91, 2.92, 2.98, 3.03, 3.03, 3.08, 3.27], "Sc": [3.11, 3.22, 3.33]}, "next_atom_beyond_those_A": 3.53, "Voronoi_volume_A3": 19.7, "from_the_nearest_Sc_site_A": 2.98}, "host_atoms_well_off_their_sites": 2, "over_the_lowest_form_eV": {"r²SCAN": 0.8}}, {"form": "E", "antisites": ["Sc on Al"], "atoms_between_sites": ["Al", "Al"], "Sc_atom_farthest_off_a_site": {"height_A": 0.68, "neighbours_A": {"Al": [2.78, 2.79, 2.87, 2.92, 2.93, 2.96, 3.1, 3.22, 3.45], "Sc": [3.06, 3.23, 3.33]}, "next_atom_beyond_those_A": 3.62, "Voronoi_volume_A3": 19.7, "from_the_nearest_Sc_site_A": 2.98}, "host_atoms_well_off_their_sites": 2, "over_the_lowest_form_eV": {"r²SCAN": 0.98}}, {"form": "F", "atoms_between_sites": ["Al", "Al", "Al", "Sc"], "Sc_atom_farthest_off_a_site": {"height_A": 1.77, "neighbours_A": {"Al": [2.73, 2.73, 2.75, 2.81, 2.81, 2.87, 3.11, 3.11], "Sc": [3.21, 3.22, 3.41]}, "next_atom_beyond_those_A": 3.81, "Voronoi_volume_A3": 18.9, "from_the_nearest_Sc_site_A": 3.27}, "host_atoms_well_off_their_sites": 2, "over_the_lowest_form_eV": {"r²SCAN": 1.09}}, {"form": "G", "atoms_between_sites": ["Al", "Al", "Sc"], "Sc_atom_farthest_off_a_site": {"height_A": 0.53, "neighbours_A": {"Al": [2.63, 2.72, 2.82, 2.85, 2.85, 2.89, 2.97, 3.06, 3.2], "Sc": [3.07]}, "next_atom_beyond_those_A": 3.44, "Voronoi_volume_A3": 18.3, "from_the_nearest_Sc_site_A": 2.99}, "host_atoms_well_off_their_sites": 2, "over_the_lowest_form_eV": {"r²SCAN": 1.16}}, {"form": "H", "antisites": ["Sc on Al"], "atoms_between_sites": ["Al"], "Sc_atom_farthest_off_a_site": {"height_A": 1.64, "neighbours_A": {"Al": [2.73, 2.73, 2.89, 2.91, 2.91, 3.03, 3.03, 3.08, 3.08], "Sc": [3.0, 3.0, 3.18]}, "next_atom_beyond_those_A": 3.67, "Voronoi_volume_A3": 18.4, "from_the_nearest_Sc_site_A": 2.93}, "host_atoms_well_off_their_sites": 2, "over_the_lowest_form_eV": {"r²SCAN": 1.24}}, {"form": "I", "antisites": ["Sc on Al"], "atoms_between_sites": ["Al", "Al"], "Sc_atom_farthest_off_a_site": {"height_A": 0.8, "neighbours_A": {"Al": [2.77, 2.8, 2.9, 2.91, 2.98, 3.0, 3.09], "Sc": [2.96, 3.04, 3.07, 3.18]}, "next_atom_beyond_those_A": 3.83, "Voronoi_volume_A3": 19.2, "from_the_nearest_Sc_site_A": 2.83}, "host_atoms_well_off_their_sites": 2, "over_the_lowest_form_eV": {"r²SCAN": 1.6}}, {"form": "J", "antisites": ["Sc on Al"], "atoms_between_sites": ["Al", "Al"], "Sc_atom_farthest_off_a_site": {"height_A": 0.83, "neighbours_A": {"Al": [2.78, 2.81, 2.86, 2.91, 2.98, 3.04, 3.11], "Sc": [2.93, 2.98, 3.09, 3.2]}, "next_atom_beyond_those_A": 3.85, "Voronoi_volume_A3": 19.3, "from_the_nearest_Sc_site_A": 2.83}, "host_atoms_well_off_their_sites": 2, "over_the_lowest_form_eV": {"r²SCAN": 1.61}}, {"form": "K", "antisites": ["Sc on Al"], "atoms_between_sites": ["Al"], "Sc_atom_farthest_off_a_site": {"height_A": 0.74, "neighbours_A": {"Al": [2.77, 2.79, 2.81, 2.96, 2.97, 3.01, 3.04, 3.28], "Sc": [2.83, 2.99, 3.12]}, "next_atom_beyond_those_A": 3.48, "Voronoi_volume_A3": 18.9, "from_the_nearest_Sc_site_A": 2.78}, "host_atoms_well_off_their_sites": 2, "over_the_lowest_form_eV": {"r²SCAN": 1.84}}, {"form": "L", "atoms_between_sites": ["Al", "Al", "Sc"], "Sc_atom_farthest_off_a_site": {"height_A": 0.93, "neighbours_A": {"Al": [2.73, 2.74, 2.77, 2.94, 3.04, 3.08, 3.18, 3.29, 3.35], "Sc": [2.92, 2.95]}, "next_atom_beyond_those_A": 3.42, "Voronoi_volume_A3": 19.4, "from_the_nearest_Sc_site_A": 2.59}, "host_atoms_well_off_their_sites": 3, "over_the_lowest_form_eV": {"r²SCAN": 1.86}}, {"form": "M", "antisites": ["Sc on Al"], "atoms_between_sites": ["Al", "Al"], "Sc_atom_farthest_off_a_site": {"height_A": 1.42, "neighbours_A": {"Al": [2.64, 2.65, 2.68, 2.97, 2.98, 2.98, 2.98, 3.24, 3.36, 3.38], "Sc": [3.03, 3.03, 3.27]}, "next_atom_beyond_those_A": 4.16, "Voronoi_volume_A3": 18.2, "from_the_nearest_Sc_site_A": 2.94}, "host_atoms_well_off_their_sites": 2, "over_the_lowest_form_eV": {"r²SCAN": 1.97}}, {"form": "N", "antisites": ["Sc on Al"], "atoms_between_sites": ["Al", "Al", "Al"], "Sc_atom_farthest_off_a_site": {"height_A": 0.88, "neighbours_A": {"Al": [2.78, 2.84, 2.87, 2.88, 2.88, 2.94, 3.44], "Sc": [2.94, 2.99, 3.0, 3.23]}, "next_atom_beyond_those_A": 3.51, "Voronoi_volume_A3": 19.1, "from_the_nearest_Sc_site_A": 2.86}, "host_atoms_well_off_their_sites": 2, "over_the_lowest_form_eV": {"r²SCAN": 2.08}}, {"form": "O", "antisites": ["Sc on Al"], "atoms_between_sites": ["Al", "Al", "Al"], "Sc_atom_farthest_off_a_site": {"height_A": 0.38, "neighbours_A": {"Al": [2.78, 2.78, 2.83, 2.85, 2.89, 2.91, 2.95, 3.06], "Sc": [2.89, 2.9, 3.04]}, "next_atom_beyond_those_A": 3.79, "Voronoi_volume_A3": 17.9, "from_the_nearest_Sc_site_A": 2.75}, "host_atoms_well_off_their_sites": 3, "over_the_lowest_form_eV": {"r²SCAN": 2.3}}, {"form": "P", "antisites": ["Sc on Al"], "atoms_between_sites": ["Al", "Al", "Al"], "Sc_atom_farthest_off_a_site": {"height_A": 0.31, "neighbours_A": {"Al": [2.73, 2.83, 2.86, 2.88, 2.92, 2.93, 2.93, 3.25], "Sc": [2.9, 2.9, 2.96]}, "next_atom_beyond_those_A": 3.9, "Voronoi_volume_A3": 18.2, "from_the_nearest_Sc_site_A": 2.76}, "host_atoms_well_off_their_sites": 2, "over_the_lowest_form_eV": {"r²SCAN": 2.42}}, {"form": "Q", "antisites": ["Sc on Al"], "atoms_between_sites": ["Al", "Al", "Al"], "Sc_atom_farthest_off_a_site": {"height_A": 0.18, "neighbours_A": {"Al": [2.7, 2.74, 2.84, 2.89, 2.9, 3.08, 3.15, 3.4], "Sc": [2.86, 3.02]}, "next_atom_beyond_those_A": 3.45, "Voronoi_volume_A3": 19.3, "from_the_nearest_Sc_site_A": 2.73}, "host_atoms_well_off_their_sites": 2, "over_the_lowest_form_eV": {"r²SCAN": 2.44}}], "main_hops": [{"hop": 1, "between_forms": ["L", "B"], "atoms_that_move_A": [["Sc", 3.66], ["Al", 1.57], ["Al", 1.51], ["Al", 0.87]], "Sc_at_the_top": {"height_A": 1.13, "neighbours_A": {"Al": [2.54, 2.63, 2.75, 2.91, 3.0, 3.08], "Sc": [2.89, 3.15]}, "next_atom_beyond_those_A": 3.33, "Voronoi_volume_A3": 19.0}, "top": "A saddle that converged only to 0.24 eV/Å.", "top_over_its_two_ends_eV": {"r²SCAN": [0.45, 1.9]}, "top_over_the_lowest_form_eV": {"r²SCAN": 2.31}}, {"hop": 2, "between_forms": ["K", "K"], "atoms_that_move_A": [["Sc", 2.78], ["Al", 2.59], ["Al", 2.59]], "Sc_at_the_top": {"height_A": 0.28, "neighbours_A": {"Al": [2.61, 2.61, 2.64, 2.65, 2.67, 2.7, 2.71], "Sc": [2.89, 3.15]}, "next_atom_beyond_those_A": 3.57, "Voronoi_volume_A3": 16.0}, "top_over_its_two_ends_eV": {"r²SCAN": [0.51, 0.51]}, "top_over_the_lowest_form_eV": {"r²SCAN": 2.36}}, {"hop": 3, "between_forms": ["I", "J"], "atoms_that_move_A": [["Al", 2.66], ["Al", 2.56], ["Al", 2.53], ["Al", 1.73]], "Al_at_the_top": {"height_A": 0.02, "neighbours_A": {"Al": [2.52, 2.53, 2.59, 2.62, 2.89], "Sc": [2.74, 2.78, 2.91]}, "next_atom_beyond_those_A": 3.51, "Voronoi_volume_A3": 16.7}, "top_over_its_two_ends_eV": {"r²SCAN": [0.78, 0.77]}, "top_over_the_lowest_form_eV": {"r²SCAN": 2.38}}, {"hop": 4, "between_forms": ["N", "L"], "atoms_that_move_A": [["Al", 1.8], ["Al", 1.67], ["Al", 1.2], ["Sc", 0.89], ["Al", 0.86]], "Al_at_the_top": {"height_A": 0.93, "neighbours_A": {"Al": [2.47, 2.55, 2.56, 2.75], "Sc": [2.81, 2.83, 3.09]}, "next_atom_beyond_those_A": 3.29, "Voronoi_volume_A3": 17.4}, "top_over_its_two_ends_eV": {"r²SCAN": [0.31, 0.53]}, "top_over_the_lowest_form_eV": {"r²SCAN": 2.39}}, {"hop": 5, "between_forms": ["P", "O"], "atoms_that_move_A": [["Al", 1.01]], "Al_at_the_top": {"height_A": 2.2, "neighbours_A": {"Al": [2.55, 2.69, 2.7, 2.78, 3.09, 3.24], "Sc": [2.89, 2.93, 3.24, 3.25]}, "next_atom_beyond_those_A": 3.3, "Voronoi_volume_A3": 18.3}, "top": "Its higher end, as no barrier was found between the two.", "top_over_its_two_ends_eV": {"r²SCAN": [0.0, 0.12]}, "top_over_the_lowest_form_eV": {"r²SCAN": 2.42}}, {"hop": 6, "between_forms": ["B", "M"], "atoms_that_move_A": [["Sc", 2.42], ["Al", 2.41], ["Al", 1.26], ["Al", 0.85], ["Al", 0.84]], "Sc_at_the_top": {"height_A": 0.86, "neighbours_A": {"Al": [2.64, 2.67, 2.67, 2.67, 2.74, 2.74]}, "next_atom_beyond_those_A": 3.34, "Voronoi_volume_A3": 19.3}, "top_over_its_two_ends_eV": {"r²SCAN": [2.1, 0.54]}, "top_over_the_lowest_form_eV": {"r²SCAN": 2.51}}, {"hop": 7, "between_forms": ["P", "Q"], "atoms_that_move_A": [["Al", 1.74], ["Al", 1.63], ["Al", 1.01], ["Al", 0.87]], "Al_at_the_top": {"height_A": 0.77, "neighbours_A": {"Al": [2.49, 2.49, 2.53, 2.55, 2.72], "Sc": [2.88]}, "next_atom_beyond_those_A": 3.13, "Voronoi_volume_A3": 16.3}, "top_over_its_two_ends_eV": {"r²SCAN": [0.39, 0.37]}, "top_over_the_lowest_form_eV": {"r²SCAN": 2.81}}, {"hop": 8, "between_forms": ["Q", "M"], "atoms_that_move_A": [["Al", 2.35], ["Al", 2.2], ["Sc", 2.14], ["Al", 2.12], ["Al", 1.04], ["Al", 0.86], ["Al", 0.82]], "Al_at_the_top": {"height_A": 0.6, "neighbours_A": {"Al": [2.51, 2.58, 2.71, 2.9, 2.97], "Sc": [2.69, 2.87, 2.91, 3.13]}, "next_atom_beyond_those_A": 3.45, "Voronoi_volume_A3": 17.8}, "top_over_its_two_ends_eV": {"r²SCAN": [0.46, 0.94]}, "top_over_the_lowest_form_eV": {"r²SCAN": 2.91}}], "lowest_route_along_[1-10]": {"hops_in_a_repeat": 11, "repeat_A": {"[1-10]": 11.56, "[11-1]": 0.0}, "highest_hop": 4, "migration_barrier_eV": {"r²SCAN": 2.39, "PBEsol": 2.39, "RPBE": 2.08}}, "lowest_route_along_[11-1]": {"hops_in_a_repeat": 10, "repeat_A": {"[1-10]": 0.0, "[11-1]": 7.08}, "highest_hop": 8, "migration_barrier_eV": {"r²SCAN": 2.91, "PBEsol": 3.0, "RPBE": 2.58}}}], "result": {"in the perfect crystal": {"migration_barrier_eV": {"r²SCAN": 0.8, "PBEsol": 0.82, "RPBE": 0.79}}, "along [1-10]": {"migration_barrier_eV": {"r²SCAN": 2.39, "PBEsol": 2.39, "RPBE": 2.08}}, "along [11-1]": {"migration_barrier_eV": {"r²SCAN": 2.91, "PBEsol": 3.0, "RPBE": 2.58}}, "segregation_energy_eV_negative_if_bound": {"r²SCAN": -3.51, "PBEsol": -3.35, "RPBE": -3.01}, "easiest_top_over_the_lowest_state_in_the_perfect_crystal_eV": {"r²SCAN": -1.11, "PBEsol": -0.96, "RPBE": -0.92}, "easiest_direction_less_the_perfect_crystal_eV": {"r²SCAN": 1.59, "PBEsol": 1.57, "RPBE": 1.3}, "agreement": "The methods agree on the sign. In r²SCAN, PBEsol and RPBE the migration barrier is higher along the boundary. They span 0.29 eV, or 18% of the largest.", "with_the_segregation_energy_counted": {"about": "That difference plus the segregation energy is the change in the activation energy of the flux that this defect carries, while it's dilute and in equilibrium with the perfect crystal. A strongly bound one soon fills its sites, and then gains less. Another defect may carry more.", "easiest_direction_less_the_perfect_crystal_eV": {"r²SCAN": -1.91, "PBEsol": -1.78, "RPBE": -1.71}, "agreement": "The methods agree on the sign. In r²SCAN, PBEsol and RPBE that flux has a lower activation energy along the boundary. They span 0.20 eV, or 10% of the largest."}, "log10_rates": {"about": "The common logarithm of (kT/h) exp(−E/kT), per second, with that migration barrier as E. The prefactor is assumed, and entropies and correlation are left out, so it may be off by a few powers of ten. It's for a defect that is already there.", "at_100_C": {"easiest direction": {"r²SCAN": -19.4, "PBEsol": -19.4, "RPBE": -15.2, "spread": 4.2}, "perfect crystal": {"r²SCAN": 2.1, "PBEsol": 1.8, "RPBE": 2.2, "spread": 0.4}}, "at_400_C": {"easiest direction": {"r²SCAN": -4.7, "PBEsol": -4.7, "RPBE": -2.4, "spread": 2.3}, "perfect crystal": {"r²SCAN": 7.2, "PBEsol": 7.0, "RPBE": 7.2, "spread": 0.2}}}}, "structures": {"of": "the Sc interstitial, at the boundary, relaxed in r²SCAN", "cell_A": [[11.5587, 7.0782, 0.0], [-11.5587, 7.0782, 0.0], [0.0, 0.0, 25.6101]], "boundary_at_z_A": 12.81, "symbols": "Al Al Al Al Al Al Al Al Al Al Al Al Al Al Al Al Al Al Al Al Al Al Al Al Al Al Al Al Al Al Sc Sc Sc Sc Sc Sc Sc Sc Sc Sc Al Al Al Al Al Al Al Al Al Al Al Al Al Al Al Al Al Al Al Al Al Al Al Al Al Al Al Al Al Al Al Al Al Al Al Al Al Al Al Al Al Al Al Al Al Al Al Al Al Al Al Al Al Al Al Al Al Al Al Al Al Al Al Al Al Al Al Al Al Al Al Al Al Al Al Al Al Al Al Al Al Al Al Al Al Al Al Al Al Al Al Al Al Al Al Al Al Al Al Al Al Al Al Al Al Al Al Al Al Al Al Al Al Al Al Al Al Al Al Al Al Al Al Al Al Al Al Al Al Al Al Al Al Al Al Al Al Al Al Al Al Al Al Al Al Al Al Al Al Al Sc Sc Sc Sc Sc Sc Sc Sc Sc Sc Sc Sc Sc Sc Sc Sc Sc Sc Sc Sc Sc Sc Sc Sc Sc Sc Sc Sc Sc Sc Sc Sc Sc Sc Sc Sc Sc Sc Sc Sc Sc Sc Sc Sc Sc Sc Sc Sc Sc Sc Sc", "lowest_form_A": [[4.39, 4.61, 0.35], [7.17, 4.61, 0.35], [1.48, 4.7, 0.42], [10.07, 4.7, 0.42], [5.78, 2.12, 0.87], [1.39, 7.02, 1.83], [10.17, 7.02, 1.83], [7.18, 6.94, 1.86], [4.37, 6.94, 1.86], [5.78, 4.84, 23.7], [0.0, 4.73, 23.75], [10.0, 0.05, 24.72], [7.21, 0.09, 24.72], [4.35, 0.09, 24.72], [1.56, 0.05, 24.72], [4.39, 11.69, 0.35], [7.17, 11.69, 0.35], [1.48, 11.78, 0.42], [10.07, 11.78, 0.42], [5.78, 9.2, 0.87], [1.39, 14.1, 1.83], [10.17, 14.1, 1.83], [7.18, 14.02, 1.86], [4.37, 14.02, 1.86], [5.78, 11.91, 23.7], [0.0, 11.81, 23.75], [10.0, 7.13, 24.72], [7.21, 7.17, 24.72], [4.35, 7.17, 24.72], [1.56, 7.13, 24.72], [0.0, 2.24, 0.12], [2.96, 2.21, 0.86], [8.6, 2.21, 0.86], [2.88, 4.8, 23.65], [8.68, 4.8, 23.65], [0.0, 9.32, 0.12], [2.96, 9.29, 0.86], [8.6, 9.29, 0.86], [2.88, 11.88, 23.65], [8.68, 11.88, 23.65], [8.66, 4.59, 2.74], [2.9, 4.59, 2.74], [1.42, 2.24, 3.4], [10.14, 2.24, 3.39], [7.22, 2.22, 3.46], [4.34, 2.22, 3.46], [0.0, 7.01, 4.34], [5.78, 6.98, 4.34], [1.45, 4.65, 5.21], [10.11, 4.65, 5.21], [7.23, 4.64, 5.22], [4.34, 4.64, 5.22], [8.68, 2.29, 5.98], [2.89, 2.29, 5.98], [4.34, 7.0, 6.84], [7.23, 7.0, 6.84], [10.12, 7.01, 6.85], [1.45, 7.01, 6.85], [0.02, 4.66, 7.72], [5.78, 4.64, 7.73], [7.22, 2.28, 8.48], [4.34, 2.28, 8.48], [10.13, 2.3, 8.48], [1.44, 2.3, 8.48], [8.68, 7.02, 9.35], [2.89, 7.02, 9.36], [1.47, 4.73, 10.33], [10.1, 4.73, 10.33], [7.25, 4.72, 10.33], [4.32, 4.72, 10.33], [5.78, 2.35, 10.94], [-0.01, 2.36, 10.95], [1.5, 7.06, 11.89], [4.27, 7.04, 11.89], [7.3, 7.04, 11.88], [10.06, 7.06, 11.89], [7.23, 2.35, 13.25], [4.34, 2.35, 13.24], [10.12, 2.34, 13.24], [1.45, 2.34, 13.24], [7.28, -0.03, 11.89], [10.16, 0.0, 14.63], [1.41, 0.0, 14.63], [4.35, 0.1, 14.72], [7.21, 0.1, 14.72], [2.89, 2.46, 15.59], [8.68, 2.46, 15.59], [10.14, 4.82, 16.23], [1.43, 4.82, 16.23], [4.35, 4.82, 16.23], [7.21, 4.82, 16.22], [-0.0, 0.06, 17.17], [5.78, 0.06, 17.2], [10.12, 2.42, 18.05], [1.44, 2.42, 18.05], [4.33, 2.43, 18.05], [7.23, 2.42, 18.06], [2.89, 4.79, 18.8], [8.67, 4.79, 18.8], [7.23, 0.1, 19.69], [4.33, 0.1, 19.69], [1.43, 0.09, 19.7], [10.13, 0.09, 19.7], [0.0, 2.44, 20.57], [5.78, 2.47, 20.57], [4.33, 4.84, 21.28], [7.23, 4.84, 21.28], [1.44, 4.82, 21.29], [10.12, 4.82, 21.29], [2.9, 0.12, 22.2], [8.66, 0.12, 22.2], [10.06, 2.38, 23.19], [1.5, 2.38, 23.19], [4.36, 2.41, 23.29], [7.2, 2.42, 23.29], [8.66, 11.67, 2.73], [2.9, 11.67, 2.73], [1.42, 9.32, 3.39], [10.14, 9.31, 3.39], [7.22, 9.29, 3.45], [4.34, 9.29, 3.45], [-0.0, 14.09, 4.34], [5.78, 14.07, 4.34], [1.44, 11.72, 5.18], [10.13, 11.73, 5.19], [7.23, 11.72, 5.18], [4.33, 11.72, 5.18], [8.68, 9.36, 5.96], [2.88, 9.36, 5.96], [4.33, 14.09, 6.83], [7.23, 14.09, 6.83], [10.13, 14.1, 6.84], [1.43, 14.1, 6.84], [-0.01, 11.74, 7.72], [5.78, 11.72, 7.64], [7.23, 9.36, 8.44], [4.33, 9.36, 8.44], [10.13, 9.37, 8.47], [1.44, 9.37, 8.47], [8.68, 14.11, 9.33], [2.88, 14.11, 9.33], [1.46, 11.8, 10.28], [10.11, 11.8, 10.28], [7.33, 11.76, 10.03], [4.24, 11.76, 10.03], [5.78, 9.34, 10.89], [0.01, 9.44, 10.95], [1.56, 14.11, 11.89], [4.29, 14.13, 11.89], [5.78, 11.83, 12.0], [10.01, 14.11, 11.88], [7.15, 9.46, 13.25], [4.42, 9.46, 13.25], [10.06, 9.45, 13.25], [1.5, 9.45, 13.25], [5.78, 11.97, 14.39], [10.18, 7.1, 14.63], [1.38, 7.1, 14.63], [4.4, 7.09, 14.64], [7.16, 7.09, 14.64], [2.9, 9.51, 15.58], [8.66, 9.51, 15.57], [10.14, 11.89, 16.22], [1.42, 11.9, 16.22], [4.22, 11.84, 16.46], [7.34, 11.84, 16.46], [0.01, 7.13, 17.17], [5.78, 7.13, 17.18], [10.11, 9.5, 18.05], [1.45, 9.5, 18.05], [4.32, 9.49, 18.09], [7.24, 9.49, 18.09], [2.86, 11.88, 18.87], [8.7, 11.88, 18.86], [7.24, 7.16, 19.68], [4.33, 7.16, 19.68], [1.44, 7.16, 19.69], [10.12, 7.16, 19.68], [0.0, 9.52, 20.57], [5.78, 9.54, 20.59], [4.33, 11.92, 21.3], [7.23, 11.92, 21.3], [1.42, 11.89, 21.3], [10.14, 11.89, 21.3], [2.9, 7.19, 22.2], [8.65, 7.19, 22.2], [10.06, 9.46, 23.19], [1.49, 9.46, 23.19], [4.36, 9.49, 23.3], [7.2, 9.49, 23.3], [5.78, 4.57, 2.77], [0.01, 4.63, 2.77], [8.67, 6.99, 4.34], [2.89, 6.99, 4.34], [0.0, 2.29, 5.96], [5.78, 2.28, 5.98], [2.9, 4.66, 7.74], [8.67, 4.66, 7.74], [5.78, 7.0, 9.33], [-0.0, 7.03, 9.36], [8.68, 2.34, 10.88], [2.89, 2.34, 10.88], [-0.03, 4.8, 12.88], [8.68, 4.82, 13.66], [2.88, 4.81, 13.66], [5.78, 2.45, 15.62], [-0.0, 2.42, 15.61], [2.87, 0.07, 17.21], [8.69, 0.08, 17.21], [0.01, 4.79, 18.79], [5.78, 4.8, 18.8], [8.67, 2.45, 20.58], [2.89, 2.45, 20.58], [5.78, 0.12, 22.15], [-0.0, 0.09, 22.22], [5.78, 11.65, 2.77], [-0.0, 11.71, 2.77], [8.68, 14.07, 4.35], [2.88, 14.07, 4.35], [0.0, 9.37, 5.96], [5.78, 9.35, 5.96], [2.86, 11.74, 7.66], [8.7, 11.74, 7.65], [5.78, 14.08, 9.34], [0.01, 14.1, 9.36], [8.66, 9.41, 10.87], [2.91, 9.41, 10.87], [0.04, 11.88, 12.88], [8.52, 11.92, 13.69], [3.04, 11.92, 13.69], [5.78, 9.48, 15.7], [0.0, 9.49, 15.61], [2.89, 7.14, 17.17], [8.67, 7.14, 17.17], [-0.0, 11.87, 18.79], [5.78, 11.88, 18.87], [8.67, 9.52, 20.6], [2.89, 9.52, 20.6], [5.78, 7.19, 22.15], [0.0, 7.17, 22.22], [5.78, 4.81, 12.88]], "top_of_the_easiest_route_A": [[4.39, 4.61, 0.35], [7.17, 4.61, 0.35], [1.48, 4.7, 0.42], [10.07, 4.7, 0.42], [5.78, 2.12, 0.87], [1.39, 7.02, 1.83], [10.17, 7.02, 1.83], [7.18, 6.94, 1.86], [4.37, 6.94, 1.86], [5.78, 4.84, 23.7], [0.0, 4.73, 23.75], [10.0, 0.05, 24.72], [7.21, 0.09, 24.72], [4.35, 0.09, 24.72], [1.56, 0.05, 24.72], [4.39, 11.69, 0.35], [7.17, 11.69, 0.35], [1.48, 11.78, 0.42], [10.07, 11.78, 0.42], [5.78, 9.2, 0.87], [1.39, 14.1, 1.83], [10.17, 14.1, 1.83], [7.18, 14.02, 1.86], [4.37, 14.02, 1.86], [5.78, 11.91, 23.7], [0.0, 11.81, 23.75], [10.0, 7.13, 24.72], [7.21, 7.17, 24.72], [4.35, 7.17, 24.72], [1.56, 7.13, 24.72], [0.0, 2.24, 0.12], [2.96, 2.21, 0.86], [8.6, 2.21, 0.86], [2.88, 4.8, 23.65], [8.68, 4.8, 23.65], [0.0, 9.32, 0.12], [2.96, 9.29, 0.86], [8.6, 9.29, 0.86], [2.88, 11.88, 23.65], [8.68, 11.88, 23.65], [8.66, 4.58, 2.73], [2.9, 4.59, 2.73], [1.42, 2.23, 3.37], [10.13, 2.22, 3.4], [7.23, 2.21, 3.46], [4.34, 2.21, 3.45], [-0.0, 6.99, 4.35], [5.77, 6.98, 4.34], [1.46, 4.64, 5.2], [10.11, 4.62, 5.19], [7.23, 4.63, 5.2], [4.33, 4.64, 5.22], [8.68, 2.26, 5.98], [2.9, 2.28, 5.92], [4.32, 6.98, 6.85], [7.23, 6.98, 6.83], [10.12, 6.96, 6.82], [1.43, 6.98, 6.87], [-0.0, 4.62, 7.59], [5.78, 4.64, 7.71], [7.22, 2.27, 8.47], [4.36, 2.27, 8.42], [10.16, 2.25, 8.47], [1.46, 2.21, 8.26], [8.64, 6.99, 9.31], [2.92, 7.08, 9.33], [-0.03, 3.42, 10.13], [10.11, 4.7, 10.24], [7.26, 4.71, 10.44], [1.97, 5.02, 10.77], [5.81, 2.31, 10.88], [0.14, 1.31, 11.88], [1.53, 7.18, 12.05], [4.28, 6.94, 11.89], [7.06, 6.99, 11.93], [9.66, 6.85, 11.9], [7.19, 2.46, 13.15], [4.52, 4.65, 10.36], [10.12, 2.49, 13.26], [4.42, 2.37, 13.1], [5.78, 4.94, 13.72], [10.17, 0.09, 14.69], [1.43, -0.01, 14.6], [4.28, 0.12, 14.66], [7.13, 0.11, 14.62], [2.95, 2.51, 15.64], [8.66, 2.5, 15.57], [10.14, 4.86, 16.26], [1.43, 4.85, 16.27], [4.35, 4.86, 16.33], [7.23, 4.86, 16.32], [0.01, 0.1, 17.16], [5.78, 0.1, 17.18], [10.11, 2.46, 18.07], [1.44, 2.45, 18.04], [4.35, 2.45, 18.07], [7.23, 2.46, 18.05], [2.88, 4.81, 18.82], [8.68, 4.82, 18.82], [7.23, 0.13, 19.68], [4.33, 0.12, 19.7], [1.44, 0.12, 19.7], [10.12, 0.11, 19.7], [0.01, 2.46, 20.57], [5.78, 2.48, 20.58], [4.33, 4.85, 21.3], [7.23, 4.86, 21.29], [1.43, 4.83, 21.3], [10.13, 4.84, 21.3], [2.9, 0.13, 22.21], [8.66, 0.13, 22.2], [10.06, 2.38, 23.19], [1.5, 2.38, 23.19], [4.36, 2.42, 23.31], [7.2, 2.42, 23.31], [8.65, 11.66, 2.74], [2.9, 11.65, 2.73], [1.42, 9.3, 3.4], [10.13, 9.31, 3.37], [7.21, 9.29, 3.46], [4.34, 9.29, 3.46], [-0.0, 14.06, 4.3], [5.79, 14.06, 4.33], [1.45, 11.7, 5.19], [10.1, 11.72, 5.2], [7.23, 11.71, 5.24], [4.34, 11.71, 5.21], [8.65, 9.36, 5.94], [2.88, 9.34, 5.98], [4.34, 14.07, 6.82], [7.22, 14.05, 6.86], [10.13, 14.05, 6.87], [1.42, 14.05, 6.79], [-0.0, 11.73, 7.7], [5.78, 11.72, 7.74], [7.21, 9.34, 8.48], [4.33, 9.35, 8.48], [10.04, 9.24, 8.31], [1.42, 9.34, 8.49], [8.67, 14.16, 9.3], [2.87, 14.16, 9.14], [1.4, 11.78, 10.19], [9.56, 12.12, 10.82], [7.01, 11.73, 10.51], [4.26, 11.79, 10.3], [5.75, 9.34, 10.92], [0.02, 9.46, 10.94], [1.8, 16.59, 13.32], [5.19, 13.42, 12.2], [7.58, 14.16, 11.85], [10.22, 14.29, 12.04], [7.18, 9.5, 13.19], [4.39, 9.43, 13.23], [9.91, 9.53, 13.3], [1.47, 9.52, 13.3], [5.83, 11.76, 14.03], [10.19, 7.12, 14.62], [1.4, 7.15, 14.72], [4.39, 7.18, 14.72], [7.2, 7.19, 14.7], [2.9, 9.52, 15.64], [8.66, 9.56, 15.62], [10.15, 11.92, 16.25], [1.44, 11.92, 16.32], [4.35, 11.91, 16.4], [7.26, 11.92, 16.36], [0.0, 7.18, 17.2], [5.79, 7.17, 17.22], [10.14, 9.53, 18.03], [1.44, 9.53, 18.09], [4.34, 9.53, 18.1], [7.24, 9.53, 18.09], [2.88, 11.9, 18.85], [8.69, 11.9, 18.83], [7.24, 7.19, 19.7], [4.33, 7.2, 19.71], [1.44, 7.19, 19.71], [10.13, 7.19, 19.69], [0.0, 9.54, 20.58], [5.79, 9.56, 20.6], [4.33, 11.94, 21.3], [7.24, 11.94, 21.3], [1.43, 11.91, 21.3], [10.13, 11.91, 21.3], [2.91, 7.2, 22.21], [8.66, 7.2, 22.2], [10.06, 9.46, 23.19], [1.5, 9.46, 23.2], [4.36, 9.5, 23.32], [7.2, 9.5, 23.31], [5.78, 4.57, 2.77], [-0.0, 4.63, 2.77], [8.67, 6.98, 4.34], [2.88, 6.98, 4.35], [-0.02, 2.25, 5.86], [5.8, 2.26, 5.97], [2.88, 4.65, 7.79], [8.66, 4.62, 7.71], [5.78, 7.0, 9.31], [0.02, 6.88, 9.46], [8.73, 2.36, 10.84], [2.79, 2.4, 10.74], [0.04, 4.79, 12.9], [8.6, 4.86, 13.72], [2.5, -0.26, 11.89], [5.78, 2.49, 15.58], [0.03, 2.45, 15.54], [2.89, 0.1, 17.21], [8.67, 0.11, 17.18], [0.0, 4.82, 18.81], [5.78, 4.83, 18.84], [8.66, 2.47, 20.59], [2.9, 2.47, 20.59], [5.78, 0.13, 22.16], [0.0, 0.1, 22.22], [5.78, 11.65, 2.78], [0.0, 11.69, 2.77], [8.68, 14.06, 4.36], [2.89, 14.05, 4.32], [0.0, 9.34, 5.96], [5.77, 9.34, 6.0], [2.89, 11.7, 7.67], [8.68, 11.71, 7.83], [5.74, 14.08, 9.38], [-0.02, 14.13, 9.4], [8.74, 9.39, 10.82], [2.87, 9.44, 10.9], [0.07, 12.03, 12.82], [8.61, 11.97, 13.72], [3.04, 11.82, 13.89], [5.78, 9.51, 15.67], [0.0, 9.56, 15.65], [2.89, 7.17, 17.23], [8.68, 7.17, 17.2], [-0.0, 11.9, 18.82], [5.79, 11.91, 18.86], [8.67, 9.55, 20.59], [2.9, 9.54, 20.61], [5.78, 7.2, 22.16], [0.0, 7.18, 22.23], [-8.58, 11.98, 13.75]]}, "notes_on_the_results": {"doubts": ["For the Sc interstitial, at the boundary: its route along [1-10] passes a form with an atom on another element's site, and such routes weren't sought systematically.", "For the Sc interstitial, at the boundary: its route along [11-1] passes a form with an atom on another element's site, and such routes weren't sought systematically.", "For the Sc interstitial, at the boundary: its highest hop along [11-1] moves 7 atoms at once, by 11.5 Å in all, in a cell only 13.6 Å wide, so its barrier may depend on that width.", "For the Sc interstitial, in the perfect crystal: its lowest form has an atom on another element's site, and might come apart.", "For the Sc interstitial, in the perfect crystal: its route in any direction passes a form with an atom on another element's site, and such routes weren't sought systematically."]}, "run_times": ["search for forms and paths on the learned potential PET-MAD (241 atoms): 18,422 s on 16 vCPUs (AMD EPYC).", "r²SCAN relaxations of forms, paths and saddles in the DFT code, 63 runs (109 to 241 atoms): 81 to 9,924 s each on 8 vCPUs (AMD EPYC, Intel Xeon).", "search for forms and paths on the learned potential PET-MAD, 15 runs (109 to 241 atoms): 2 to 7,032 s each on 8 vCPUs (AMD EPYC, Intel Xeon).", "r²SCAN single point, with a search for lower electronic states, in the DFT code, 24 runs (241 atoms): 39 to 55 s each on one H100.", "PBEsol stresses of the perfect crystal, for its lattice, in the DFT code (4 atoms): 5 s on 16 vCPUs (AMD EPYC).", "PBEsol single point, with a search for lower electronic states, in the DFT code, 4 runs (241 atoms): 23 to 32 s each on one H100.", "RPBE stresses of the perfect crystal, for its lattice, in the DFT code (4 atoms): 5 s on 16 vCPUs (AMD EPYC).", "RPBE single point, with a search for lower electronic states, in the DFT code, 4 runs (241 atoms): 25 s each on one H100.", "r²SCAN single point, with a search for lower electronic states, in the DFT code (240 atoms): 1,239 s on 16 vCPUs (AMD EPYC).", "PBEsol single point, with a search for lower electronic states, in the DFT code (240 atoms): 476 s on 16 vCPUs (AMD EPYC).", "RPBE single point, with a search for lower electronic states, in the DFT code (240 atoms): 555 s on 16 vCPUs (AMD EPYC).", "r²SCAN single point, with a search for lower electronic states, in the DFT code, 11 runs (108 to 109 atoms): 149 to 804 s each on 8 vCPUs (AMD EPYC, Intel Xeon).", "PBEsol single point, with a search for lower electronic states, in the DFT code, 3 runs (108 to 109 atoms): 85 to 139 s each on 8 vCPUs (AMD EPYC, Intel Xeon).", "RPBE single point, with a search for lower electronic states, in the DFT code, 3 runs (108 to 109 atoms): 95 to 121 s each on 8 vCPUs (AMD EPYC)."]}